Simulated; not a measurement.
{"material": "F-43m NbRuSb(110) on F-43m TiNiSn(110)", "family": "junctions of semiconductors and insulators", "design": {"substrate": "TiNiSn", "film": "NbRuSb", "fit": 1}, "method": "One abrupt interface between two stoichiometric slabs in vacuum, at 0 K, with the film strained to the substrate. Indices are on the axes of each space group's standard setting. Each crystal was relaxed beforehand in r²SCAN+rVV10 in VASP. The learned potential PET-MAD ranked its faces and endings, and with D3 chose the arrangement, and but for magnetic metals and some other magnets set the film's thinning and inner displacements and each slab's far face, which DFT holds as they are. r²SCAN+rVV10 in our DFT code (PAW, 480 eV, dipole correction) relaxed up to 6 Å on each side of the interface, and the same atoms of each slab alone, for up to three pairs of endings. The values are those of the pair with the highest work of separation less the cost of its two cuts, which is the potential's less what the bare slabs gain in DFT. Band edges are those of the unstrained bulk crystals in HSE06, plus any spin–orbit shift from r²SCAN in VASP, lined up by the atoms' potentials in each slab's middle, and followed to the interface along any field there.", "check_against_measurements": {"summary": "The valence offsets were compared with published measurements on 103 pairs, whatever face was measured, and the conduction offsets on 40, many of them derived from measured gaps. They were 0.91 and 0.93 eV off (root mean square). Half of the valence offsets were within 0.38 eV, but 19 missed by over 1 eV, and the worst by 3.9 eV. Sorted afterwards, those with a face that is said to be made neutral by a partly filled plane, or with a warning of a field, did no better than predicting no change, and those with a gap of over 6 eV were about 1.2 eV off. The work and the dipole are unchecked. About a fifth of the library was added after this comparison: most of its magnets, ordered alloys and semimetals, every crystal of over 24 atoms, and those with Pr, Nd or a noble gas.", "properties": {"valence offset": {"bar": "missed, with a mean error in a change of 0.92 eV, against a bar of 0.35 and 1.76 for predicting no change", "least_change_taken_as_resolved": "0.95 eV"}, "conduction offset": {"bar": "missed, with a mean error in a change of 0.70 eV, against a bar of 0.35 and 1.42 for predicting no change", "least_change_taken_as_resolved": "0.95 eV"}}}, "known_limit": "Our DFT code often warns that a k-mesh, which is shifted off Γ, lacks the crystal's symmetry. For 107 bulk crystals with that warning, the HSE06 gaps were within 0.1 eV of VASP's. Its effect on the slabs is untested.", "warnings": ["Nothing tests how far the two crystals would react in time, or whether this interface could be grown. Other faces, endings or oxygen contents can give very different values."], "caution": "Some of these results are doubtful; see the notes after them.", "substrate": {"formula": "TiNiSn", "space_group": "F-43m", "lattice_lengths_A": [5.893, 5.893, 5.893], "face": "(110)", "cells_in_the_ending": 1, "outer_planes_before_relaxing": "TiNiSn, TiNiSn at 2.1 Å", "on_the_relaxed_bare_face": "each element's outermost atom lies at a depth of 0.0 Å for Sn, 0.3 Å for Ti and 0.3 Å for Ni", "hse06_gap_eV": 0.6, "r2scan_rvv10_gap_without_spin_orbit_coupling_eV": 0.54, "spin_orbit_coupling_included": true, "bare_ionisation_energy_eV": 4.86, "bare_electron_affinity_eV": 4.27}, "film": {"formula": "NbRuSb", "space_group": "F-43m", "lattice_lengths_A": [6.15, 6.15, 6.15], "face": "(110)", "cells_in_the_ending": 1, "outer_planes_before_relaxing": "NbRuSb, NbRuSb at 2.2 Å", "on_the_relaxed_bare_face": "each element's outermost atom lies at a depth of 0.0 Å for Sb, 0.4 Å for Ru and 0.4 Å for Nb", "note": "The lattice lengths are the unstrained crystal's, and the bare levels the strained film's.", "hse06_gap_eV": 0.99, "r2scan_rvv10_gap_without_spin_orbit_coupling_eV": 0.56, "spin_orbit_coupling_included": true, "bare_ionisation_energy_eV": 4.69, "bare_electron_affinity_eV": 3.7}, "fit": "1 cell of NbRuSb(110) on 1 of TiNiSn(110), with [1-10] along [1-10], in 24.6 Å² and 66 atoms; the film is strained by −4.2% and −4.2% in the plane and +4.3% along its normal", "values": {"valence_offset_eV": 0.06, "conduction_offset_eV": 0.46, "work_of_separation_J_per_m2": 4.42, "shortest_distance_across_A": 2.53, "interface_dipole_eV": -0.11, "alignment": "between types I and II, as the two valence edges are nearly level"}, "standard_errors": {}, "definitions": {"valence_offset_eV": "The film's valence edge less the substrate's.", "conduction_offset_eV": "The film's conduction edge less the substrate's.", "work_of_separation_J_per_m2": "The energy to part the interface into two relaxed slabs, with the film still strained.", "shortest_distance_across_A": "The shortest distance between an atom of the substrate and one of the film.", "interface_dipole_eV": "How far joining raises the film's levels against the substrate's, from where a common vacuum level puts them."}, "search": ["the learned potential PET-MAD, with D3's dispersion, relaxed 32 placings, and has a work of separation of 4.44 J/m² for this one", "TiNiSn ends, before relaxing and in one cell of its face, in TiNiSn, TiNiSn at 2.1 Å", "NbRuSb ends, before relaxing and in one cell of its face, in NbRuSb, NbRuSb at 2.2 Å"], "other_endings": [], "bonding": "shortest distance across 2.53 Å (Sb–Ni, the film's atom first); contacts within 1.17 times their covalent radii and 0.7 Å of both atoms' shortest: Sb–Ni 4.1 per nm² at 2.53 Å, Nb–Ni 4.1 per nm² at 2.62 Å, Ru–Ti 4.1 per nm² at 2.62 Å, Ru–Sn 4.1 per nm² at 2.68 Å, Sb–Ti 8.1 per nm² at 2.98 Å, Nb–Sn 8.1 per nm² at 3.02–3.03 Å", "structure": {"cell_A": [[4.167, 0.0, 0.0], [0.0, 5.893, 0.0], [0.0, 0.0, 60.48]], "symbols": "Ti Ni Sn Ti Ni Sn Ti Ni Sn Ti Ni Sn Ti Ni Sn Ti Ni Sn Ti Ni Sn Ti Ni Sn Ti Ni Sn Ti Ni Sn Ti Ni Sn Nb Ru Sb Nb Ru Sb Nb Ru Sb Nb Ru Sb Nb Ru Sb Nb Ru Sb Nb Ru Sb Nb Ru Sb Nb Ru Sb Nb Ru Sb Nb Ru Sb", "substrate_atoms": 33, "positions_from_the_learned_potential_A": [[0.0, 5.79, 7.58], [2.08, 4.35, 7.57], [0.0, 2.87, 7.29], [2.09, 2.94, 9.48], [0.0, 1.46, 9.51], [2.08, 0.01, 9.55], [0.0, 0.0, 11.61], [2.08, 4.42, 11.61], [4.17, 2.95, 11.59], [2.08, 2.95, 13.67], [0.0, 1.47, 13.67], [2.08, 0.0, 13.67], [0.0, 0.0, 15.76], [2.08, 4.42, 15.76], [0.0, 2.95, 15.76], [2.08, 2.95, 17.84], [0.0, 1.47, 17.84], [2.08, 0.0, 17.84], [0.0, 0.0, 19.92], [2.08, 4.42, 19.92], [0.0, 2.95, 19.92], [2.08, 2.95, 22.01], [0.0, 1.47, 22.01], [2.08, 0.0, 22.01], [0.0, 0.0, 24.08], [2.08, 4.42, 24.09], [4.17, 2.95, 24.07], [2.08, 2.95, 26.14], [4.17, 1.48, 26.15], [2.08, 0.01, 26.16], [4.17, 0.01, 28.24], [2.08, 4.42, 28.25], [4.17, 2.96, 28.2], [2.08, 2.87, 52.87], [0.0, 1.45, 52.88], [2.08, 5.7, 53.19], [4.17, 5.87, 50.8], [2.08, 4.38, 50.74], [4.17, 2.86, 50.7], [2.08, 2.92, 48.46], [4.17, 1.46, 48.46], [2.08, 5.8, 48.5], [0.0, 5.87, 46.22], [2.08, 4.41, 46.22], [0.0, 2.86, 46.22], [2.09, 2.93, 43.95], [0.0, 1.47, 43.96], [2.08, 5.81, 43.96], [0.0, 5.87, 41.69], [2.08, 4.41, 41.69], [0.0, 2.86, 41.69], [2.09, 2.93, 39.42], [0.0, 1.47, 39.42], [2.08, 5.81, 39.42], [0.0, 5.87, 37.15], [2.08, 4.41, 37.15], [0.0, 2.86, 37.16], [2.08, 2.93, 34.9], [4.17, 1.47, 34.91], [2.08, 5.81, 34.9], [0.0, 5.87, 32.65], [2.08, 4.41, 32.65], [4.17, 2.86, 32.64], [2.08, 2.93, 30.41], [4.17, 1.47, 30.41], [2.08, 5.81, 30.36]], "relaxed_positions_A": [[0.0, 5.79, 7.58], [2.08, 4.35, 7.57], [0.0, 2.87, 7.29], [2.09, 2.94, 9.48], [0.0, 1.46, 9.51], [2.08, 0.01, 9.55], [0.0, 0.0, 11.61], [2.08, 4.42, 11.61], [4.17, 2.95, 11.59], [2.08, 2.95, 13.67], [0.0, 1.47, 13.67], [2.08, 0.0, 13.67], [0.0, 0.0, 15.76], [2.08, 4.42, 15.76], [0.0, 2.95, 15.76], [2.08, 2.95, 17.84], [0.0, 1.47, 17.84], [2.08, 0.0, 17.84], [0.0, 0.0, 19.92], [2.08, 4.42, 19.92], [0.0, 2.95, 19.92], [2.08, 2.95, 22.01], [0.0, 1.47, 22.01], [2.08, 0.0, 22.01], [-0.0, 0.0, 24.09], [2.08, 4.42, 24.09], [4.17, 2.95, 24.08], [2.08, 2.95, 26.16], [4.17, 1.47, 26.15], [2.08, 0.0, 26.17], [4.17, 0.01, 28.24], [2.08, 4.43, 28.26], [4.17, 2.96, 28.21], [2.08, 2.87, 52.89], [-0.0, 1.45, 52.9], [2.08, 5.69, 53.21], [4.17, 5.86, 50.82], [2.08, 4.37, 50.76], [4.16, 2.85, 50.72], [2.08, 2.92, 48.48], [4.16, 1.46, 48.48], [2.08, 5.8, 48.52], [0.0, 5.87, 46.24], [2.08, 4.41, 46.24], [-0.0, 2.86, 46.25], [2.08, 2.92, 43.97], [-0.0, 1.46, 43.98], [2.08, 5.8, 43.98], [0.0, 5.87, 41.71], [2.08, 4.41, 41.71], [-0.0, 2.86, 41.71], [2.08, 2.92, 39.44], [-0.0, 1.46, 39.44], [2.08, 5.8, 39.44], [0.0, 5.87, 37.17], [2.08, 4.41, 37.17], [-0.0, 2.86, 37.18], [2.08, 2.93, 34.92], [4.17, 1.46, 34.92], [2.08, 5.81, 34.91], [-0.0, 5.87, 32.66], [2.08, 4.41, 32.65], [4.17, 2.86, 32.67], [2.08, 2.93, 30.41], [4.17, 1.46, 30.43], [2.08, 5.8, 30.38]], "largest_force_eV_per_A": 0.011}, "notes_on_the_results": {"warnings": ["Alone, the slab of NbRuSb has states deep in its gap, as a face that isn't fully reconstructed does. Its bare levels, the dipole and the work may therefore be far from a real surface's, and so may the line-up where the crystals hardly bond.", "The joined cell has next to no gap in r²SCAN, so the offsets depend on how the states there are filled."]}, "run_times": ["structure search with the learned potential PET-MAD and D3 (66 atoms): 135 s on 16 vCPUs (AMD EPYC).", "r²SCAN+rVV10 potentials and edges of a bulk crystal in our DFT code, 2 runs (3 atoms): 7 s each on 16 vCPUs (AMD EPYC, Intel Xeon).", "HSE06 band edges of a bulk crystal in our DFT code, 2 runs (3 atoms): 9 s each on 16 vCPUs (AMD EPYC, Intel Xeon).", "r²SCAN+rVV10 relaxation of a slab in our DFT code, 3 runs (33 to 66 atoms): 67 to 146 s each on 16 vCPUs (AMD EPYC, Intel Xeon).", "r²SCAN+rVV10 single point of a slab in our DFT code, 3 runs (33 to 66 atoms): 22 to 149 s each on 16 vCPUs (AMD EPYC)."]}